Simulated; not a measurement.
{"series": "Wet etching by HO₂⁻, as an oxidant, with 3 further water molecules: Si(SiH₃)–SiH₃, with H or OH on the centre", "what_changes": "the number of OH groups on the centre", "about": "These values are gathered from the members' own records, and the series may have further members that aren't given here. A pair of members is compared in the methods that have both. The methods disagree on it if two put it in opposite orders, each by more than any stated margin, and it's otherwise too close to tell if one is within that margin. Signs are counted likewise. A percentage is null where the mean size is within the margin. Agreement between methods doesn't show that they're right.", "quantities": [{"quantity": "the free-energy barrier at 25 °C, in kJ/mol, as the largest rise from the separate reactants, their complex or an intermediate", "methods_and_checks": ["Each cluster is a free molecule, whose name gives the bond that breaks after a dash, or as atoms 1 and 2 of its SMILES, and one step's rate isn't a film's etch rate. The functionals' values are def2-TZVPD single points by PySCF 2.15.1, in SMD water unless another continuum is named, on B3LYP-D4's structures, which a learned potential proposed, and with B3LYP-D4's vibrations. Any CCSD(T) is Psi4 1.11's DLPNO, with MP2's correction to the basis limit and ωB97M-V's solvation. The separate reactants are the cluster alone, and the etchant with its waters, each at 1 mol/L but for water, which is pure. Every method's barrier is along the path whose top is the lowest found by ωB97M-V, though it may start from a minimum beside that path, and every method's highest free energy is on that same path, which needn't be the lowest by the other methods. These calculations missed their check against measurements. ωB97M-V's barriers are 13 kJ/mol (17%) off on average for molecules in water, and order 49 of 53 clearly different pairs rightly, but its differences are about as far off as the measured ones are large. Against films' etch rates it's 27 kJ/mol (30%) off for Si, Ge and their compounds, and 44 (54%) too low for metals' oxides. It orders only 24 of 35 clear pairs of films rightly, and wrongly makes nitride faster than silica in dilute HF, and Ge slower than Si in H₂O₂.", "In our oxidations by peroxides, ωB97M-V is on average 14 kJ/mol (about 12% of the barrier) above CCSD(T) at 100 highest saddles whose O–O is over 1.7 Å, by up to 49, but on average level with it at 292 shorter ones. So a barrier with a long O–O is probably too high, and its choice between two mechanisms with unlike O–O lengths is unreliable.", "The products' complex is the lowest oxidised form that was found, which may lie further steps beyond the last saddle."], "members": [{"member": "SiH₂(SiH₃)–SiH₃", "note": "Oxidation in several steps.", "ωB97M-V": 62.1, "PBE0-D3(BJ)": 55.7, "r²SCAN-D4": 40.2, "LC-ωPBE-D3(BJ)": 87.9, "CCSD(T)": 55.9, "ωB97M-V in C-PCM": 55.3}, {"member": "SiH(SiH₃)(OH)–SiH₃", "note": "Oxidation in several steps.", "ωB97M-V": 28.8, "PBE0-D3(BJ)": 38.4, "r²SCAN-D4": 33.1, "LC-ωPBE-D3(BJ)": 52.7, "CCSD(T)": 34.1, "ωB97M-V in C-PCM": 26.9}, {"member": "Si(SiH₃)(OH)₂–SiH₃", "note": "Oxidation in several steps.", "ωB97M-V": 27.2, "PBE0-D3(BJ)": 39.5, "r²SCAN-D4": 34.3, "LC-ωPBE-D3(BJ)": 47.4, "CCSD(T)": 32.6, "ωB97M-V in C-PCM": 30.4}], "agreement": {"margin": 4.0, "all methods": {"on_each_member's_sign": {"agree": 3, "disagree": 0}, "on_each_pair's_order": {"agree": 2, "disagree": 0, "too_close_to_tell": 1}}, "PBE0-D3(BJ) against ωB97M-V": {"on_each_member's_sign": {"agree": 3, "disagree": 0}, "on_each_pair's_order": {"agree": 2, "disagree": 0, "too_close_to_tell": 1}, "mean_difference": 5.17, "mean_absolute_difference_as_percent_of_the_mean_size": 24.0, "mean_absolute_difference_in_changes_between_members_as_percent_of_their_mean_size": 53.6}, "r²SCAN-D4 against ωB97M-V": {"on_each_member's_sign": {"agree": 3, "disagree": 0}, "on_each_pair's_order": {"agree": 2, "disagree": 0, "too_close_to_tell": 1}, "mean_difference": -3.5, "mean_absolute_difference_as_percent_of_the_mean_size": 28.2, "mean_absolute_difference_in_changes_between_members_as_percent_of_their_mean_size": 83.1}, "LC-ωPBE-D3(BJ) against ωB97M-V": {"on_each_member's_sign": {"agree": 3, "disagree": 0}, "on_each_pair's_order": {"agree": 2, "disagree": 0, "too_close_to_tell": 1}, "mean_difference": 23.3, "mean_absolute_difference_as_percent_of_the_mean_size": 59.2, "mean_absolute_difference_in_changes_between_members_as_percent_of_their_mean_size": 16.0}, "CCSD(T) against ωB97M-V": {"on_each_member's_sign": {"agree": 3, "disagree": 0}, "on_each_pair's_order": {"agree": 2, "disagree": 0, "too_close_to_tell": 1}, "mean_difference": 1.5, "mean_absolute_difference_as_percent_of_the_mean_size": 14.3, "mean_absolute_difference_in_changes_between_members_as_percent_of_their_mean_size": 33.2}, "ωB97M-V in C-PCM against ωB97M-V": {"on_each_member's_sign": {"agree": 3, "disagree": 0}, "on_each_pair's_order": {"agree": 2, "disagree": 0, "too_close_to_tell": 1}, "mean_difference": -1.83, "mean_absolute_difference_as_percent_of_the_mean_size": 10.1, "mean_absolute_difference_in_changes_between_members_as_percent_of_their_mean_size": 28.7}}}, {"quantity": "the path's highest free energy above the separate reactants at 25 °C, in kJ/mol", "methods_and_checks": ["Each cluster is a free molecule, whose name gives the bond that breaks after a dash, or as atoms 1 and 2 of its SMILES, and one step's rate isn't a film's etch rate. The functionals' values are def2-TZVPD single points by PySCF 2.15.1, in SMD water unless another continuum is named, on B3LYP-D4's structures, which a learned potential proposed, and with B3LYP-D4's vibrations. Any CCSD(T) is Psi4 1.11's DLPNO, with MP2's correction to the basis limit and ωB97M-V's solvation. The separate reactants are the cluster alone, and the etchant with its waters, each at 1 mol/L but for water, which is pure. Every method's barrier is along the path whose top is the lowest found by ωB97M-V, though it may start from a minimum beside that path, and every method's highest free energy is on that same path, which needn't be the lowest by the other methods. These calculations missed their check against measurements. ωB97M-V's barriers are 13 kJ/mol (17%) off on average for molecules in water, and order 49 of 53 clearly different pairs rightly, but its differences are about as far off as the measured ones are large. Against films' etch rates it's 27 kJ/mol (30%) off for Si, Ge and their compounds, and 44 (54%) too low for metals' oxides. It orders only 24 of 35 clear pairs of films rightly, and wrongly makes nitride faster than silica in dilute HF, and Ge slower than Si in H₂O₂.", "In our oxidations by peroxides, ωB97M-V is on average 14 kJ/mol (about 12% of the barrier) above CCSD(T) at 100 highest saddles whose O–O is over 1.7 Å, by up to 49, but on average level with it at 292 shorter ones. So a barrier with a long O–O is probably too high, and its choice between two mechanisms with unlike O–O lengths is unreliable.", "The products' complex is the lowest oxidised form that was found, which may lie further steps beyond the last saddle."], "members": [{"member": "SiH₂(SiH₃)–SiH₃", "ωB97M-V": 62.1, "PBE0-D3(BJ)": 55.7, "r²SCAN-D4": 40.2, "LC-ωPBE-D3(BJ)": 87.9, "CCSD(T)": 55.9, "ωB97M-V in C-PCM": 55.3}, {"member": "SiH(SiH₃)(OH)–SiH₃", "ωB97M-V": 28.2, "PBE0-D3(BJ)": 33.2, "r²SCAN-D4": 25.6, "LC-ωPBE-D3(BJ)": 52.7, "CCSD(T)": 33.2, "ωB97M-V in C-PCM": 21.0}, {"member": "Si(SiH₃)(OH)₂–SiH₃", "ωB97M-V": 25.7, "PBE0-D3(BJ)": 32.4, "r²SCAN-D4": 23.3, "LC-ωPBE-D3(BJ)": 47.4, "CCSD(T)": 31.7, "ωB97M-V in C-PCM": 22.1}], "agreement": {"margin": 4.0, "all methods": {"on_each_member's_sign": {"agree": 3, "disagree": 0}, "on_each_pair's_order": {"agree": 2, "disagree": 0, "too_close_to_tell": 1}}, "PBE0-D3(BJ) against ωB97M-V": {"on_each_member's_sign": {"agree": 3, "disagree": 0}, "on_each_pair's_order": {"agree": 2, "disagree": 0, "too_close_to_tell": 1}, "mean_difference": 1.77, "mean_absolute_difference_as_percent_of_the_mean_size": 15.6, "mean_absolute_difference_in_changes_between_members_as_percent_of_their_mean_size": 36.0}, "r²SCAN-D4 against ωB97M-V": {"on_each_member's_sign": {"agree": 3, "disagree": 0}, "on_each_pair's_order": {"agree": 2, "disagree": 0, "too_close_to_tell": 1}, "mean_difference": -8.97, "mean_absolute_difference_as_percent_of_the_mean_size": 23.2, "mean_absolute_difference_in_changes_between_members_as_percent_of_their_mean_size": 53.6}, "LC-ωPBE-D3(BJ) against ωB97M-V": {"on_each_member's_sign": {"agree": 3, "disagree": 0}, "on_each_pair's_order": {"agree": 2, "disagree": 0, "too_close_to_tell": 1}, "mean_difference": 24.0, "mean_absolute_difference_as_percent_of_the_mean_size": 62.1, "mean_absolute_difference_in_changes_between_members_as_percent_of_their_mean_size": 11.3}, "CCSD(T) against ωB97M-V": {"on_each_member's_sign": {"agree": 3, "disagree": 0}, "on_each_pair's_order": {"agree": 2, "disagree": 0, "too_close_to_tell": 1}, "mean_difference": 1.6, "mean_absolute_difference_as_percent_of_the_mean_size": 14.8, "mean_absolute_difference_in_changes_between_members_as_percent_of_their_mean_size": 33.5}, "ωB97M-V in C-PCM against ωB97M-V": {"on_each_member's_sign": {"agree": 3, "disagree": 0}, "on_each_pair's_order": {"agree": 2, "disagree": 0, "too_close_to_tell": 1}, "mean_difference": -5.87, "mean_absolute_difference_as_percent_of_the_mean_size": 15.2, "mean_absolute_difference_in_changes_between_members_as_percent_of_their_mean_size": 9.9}}}]}